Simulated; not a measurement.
{"formula": "Ba5SnCl5", "space_group": "C2/m", "property": "orbital make-up of the electronic states", "method": {"name": "r²SCAN+rVV10, with Löwdin's projections of the states", "program": "our DFT code", "known_error": "In our tests on 61 crystals, our DFT code and VASP agreed within 0.05 eV on a centre and 1 point on a share nine times in ten, but another choice of orbitals often changes a share by 10 to 60% of itself, and typically moves a centre by 0.1 eV, or by 0.3 for an early metal's d and 0.7 for a metal's p."}, "notes": ["Our DFT code projects the states on free atoms' orbitals, made orthogonal by Löwdin's method, and our own script averages over energy, so counts and shares are approximate.", "A shell's centre is the mean energy of the middle 80% of its filled states, over all its element's atoms, and its marks are the means around their 10% and 90% points. Its count includes its share of the bonds, so a formally empty shell has one too.", "Energies are from the Fermi level, and states are counted down to −17 eV. A shell may have gaps between its marks, so its centre is a mean and needn't be a level. Weight in a distant band can pull a mark far out, and the centre too.", "Densities of states are of both spins, and are converged to about 5%, except beside narrow peaks and in dips. Those at the Fermi level are averaged over about 0.1 eV, so beside a steep edge they take in its tail.", "The rest of the states lies in shells that aren't named, such as most elements' outer s, or in no orbital, as between the atoms. Most metals' empty p shells aren't projected on, so their neighbours' counts and shares take in part of that weight.", "The empty d shell of Ba is projected on for the shares, and not for the counts.", "The d shell of Ba is wide enough to take in part of the neighbours' states, so its weight at the Fermi level can be too high.", "These states are calculated without spin–orbit coupling, which would split Ba 5p and Sn 5p."], "structure": {"cell": {"a": 14.408, "b": 6.519, "c": 9.273, "beta": 108.41}, "sites": [["Ba", "2a", 0, 0, 0], ["Ba", "4i", 0.3318, 0, 0.1706], ["Ba", "4i", 0.3359, 0, 0.6621], ["Sn", "2b", 0, 0.5, 0], ["Cl", "2d", 0, 0.5, 0.5], ["Cl", "4i", 0.1729, 0, 0.8343], ["Cl", "4i", 0.1672, 0, 0.3395]], "relaxed_in": "r²SCAN+rVV10", "starting_structure": "a guess, made by putting other elements into a known structure and scaling its cell"}, "values": {"filled_shells": {"Ba 5p": {"electrons_per_atom": 5.9, "centre_eV": -15.05, "lower_mark_eV": -15.3, "upper_mark_eV": -14.5}, "Sn 5s": {"electrons_per_atom": 1.7, "centre_eV": -6.76, "lower_mark_eV": -7.9, "upper_mark_eV": -6.1}, "Sn 5p": {"electrons_per_atom": 4.5, "centre_eV": -1.37, "lower_mark_eV": -3.3, "upper_mark_eV": -1.0}, "Cl 3p": {"electrons_per_atom": 5.8, "centre_eV": -6.28, "lower_mark_eV": -6.7, "upper_mark_eV": -5.9}}, "states_at_the_fermi_level_per_eV_per_atom": 0.29, "mean_states_per_eV_per_atom_in_ranges_from_the_fermi_level": {"−1.5 to 0 eV": 0.36, "−0.3 to 0 eV": 0.23, "0 to 0.3 eV": 0.38, "0 to 1.5 eV": 0.72}, "shares_at_the_fermi_level_percent": {"Ba 5d": 90, "Sn 5p": 3, "Cl 3p": 3, "the rest": 5}, "states_at_the_fermi_level_per_eV_per_atom_of_its_element": {"Ba 5d": 0.58, "Sn 5s": 0.001, "Sn 5p": 0.088, "Cl 3p": 0.016}}, "ground_state": {"method": "r²SCAN+rVV10", "program": "our DFT code", "energy_above_hull_meV_per_atom": 123, "magnetic_order": "none"}, "notes_on_the_results": {"notes": ["Within 1.5 eV of the Fermi level the density of states, per eV and atom and averaged over about 0.1 eV, is highest (1.19) at −1.40 eV. It stays above half of that from −1.53 to −1.18 eV, which reaches beyond those 1.5 eV. Within 1.5 eV of the Fermi level it is lowest (0.031) at −0.55 eV."]}, "run_times": {"this_property": ["Our DFT code, r²SCAN+rVV10 single point with density of states, 2 runs (11 atoms, 144 k-points, 968-point k-mesh for the density of states): 86 s to 1.9 min each on 16 vCPUs (Intel Xeon).", "Of these, the runs added for the analysis of the shells (methods run: r²SCAN+rVV10) used 31 vCPU-minutes.", "Of these, the runs added for the analysis of the Fermi level (methods run: r²SCAN+rVV10) used 23 vCPU-minutes.", "A calculation may also rest on runs that weren't added for it."]}}